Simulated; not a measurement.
{"material": "R3m MoS₂(0001) on R-3 ZnSnF₆(01-12)", "family": "junctions of semiconductors and insulators", "design": {"substrate": "ZnSnF6", "film": "MoS2 R3m", "fit": 1}, "method": "One abrupt interface between two stoichiometric slabs in vacuum, at 0 K, with the film strained to the substrate. Indices are on the axes of each space group's standard setting. Each crystal was relaxed beforehand in r²SCAN+rVV10 in VASP. The learned potential PET-MAD ranked its faces and endings, and with D3 chose the arrangement, and but for magnetic metals and some other magnets set the film's thinning and inner displacements and each slab's far face, which DFT holds as they are. r²SCAN+rVV10 in our DFT code (PAW, 480 eV, dipole correction) relaxed up to 6 Å on each side of the interface, and the same atoms of each slab alone, for up to three pairs of endings. The values are those of the pair with the highest work of separation less the cost of its two cuts, which is the potential's less what the bare slabs gain in DFT. Band edges are those of the unstrained bulk crystals in HSE06, plus any spin–orbit shift from r²SCAN in VASP, lined up by the atoms' potentials in each slab's middle, and followed to the interface along any field there.", "check_against_measurements": {"summary": "The valence offsets were compared with published measurements on 103 pairs, whatever face was measured, and the conduction offsets on 40, many of them derived from measured gaps. They were 0.91 and 0.93 eV off (root mean square). Half of the valence offsets were within 0.38 eV, but 19 missed by over 1 eV, and the worst by 3.9 eV. Sorted afterwards, those with a face that is said to be made neutral by a partly filled plane, or with a warning of a field, did no better than predicting no change, and those with a gap of over 6 eV were about 1.2 eV off. The work and the dipole are unchecked. About a fifth of the library was added after this comparison: most of its magnets, ordered alloys and semimetals, every crystal of over 24 atoms, and those with Pr, Nd or a noble gas.", "properties": {"valence offset": {"bar": "missed, with a mean error in a change of 0.92 eV, against a bar of 0.35 and 1.76 for predicting no change", "least_change_taken_as_resolved": "0.95 eV"}, "conduction offset": {"bar": "missed, with a mean error in a change of 0.70 eV, against a bar of 0.35 and 1.42 for predicting no change", "least_change_taken_as_resolved": "0.95 eV"}}}, "known_limit": "Our DFT code often warns that a k-mesh, which is shifted off Γ, lacks the crystal's symmetry. For 107 bulk crystals with that warning, the HSE06 gaps were within 0.1 eV of VASP's. Its effect on the slabs is untested.", "warnings": ["Nothing tests how far the two crystals would react in time, or whether this interface could be grown. Other faces, endings or oxygen contents can give very different values."], "caution": "Some of these results are doubtful; see the notes after them.", "substrate": {"formula": "ZnSnF6", "space_group": "R-3", "lattice_lengths_A": [5.0, 5.0, 13.991], "face": "(01-12)", "cells_in_the_ending": 1, "outer_planes_before_relaxing": "F, F₂ at 1.3 Å, ZnSn at 1.8 Å, F₂ at 2.4 Å (the cut goes through a plane of F₂, and leaves it partly filled, with F)", "on_the_relaxed_bare_face": "each element's outermost atom lies at a depth of 0.0 Å for F, 1.7 Å for Sn and 2.0 Å for Zn", "hse06_gap_eV": 6.33, "r2scan_rvv10_gap_without_spin_orbit_coupling_eV": 4.55, "spin_orbit_coupling_included": true, "bare_ionisation_energy_eV": 11.96, "bare_electron_affinity_eV": 5.64}, "film": {"formula": "MoS2", "space_group": "R3m", "lattice_lengths_A": [3.178, 3.178, 18.608], "face": "(0001)", "cells_in_the_ending": 1, "outer_planes_before_relaxing": "S, Mo at 1.6 Å", "on_the_relaxed_bare_face": "each element's outermost atom lies at a depth of 0.0 Å for S and 1.5 Å for Mo", "note": "The lattice lengths are the unstrained crystal's, and the bare levels the strained film's.", "hse06_gap_eV": 1.41, "r2scan_rvv10_gap_without_spin_orbit_coupling_eV": 1.02, "spin_orbit_coupling_included": true, "bare_ionisation_energy_eV": 5.84, "bare_electron_affinity_eV": 4.43}, "fit": "6 cells of MoS₂(0001) on 2 of ZnSnF₆(01-12), with [10-10] along [01-1-1], in 54.8 Å² and 152 atoms; the film is strained by +4.9% and −0.3% in the plane and −0.7% along its normal", "values": {"valence_offset_eV": 5.95, "conduction_offset_eV": 1.03, "work_of_separation_J_per_m2": 0.19, "shortest_distance_across_A": 2.92, "interface_dipole_eV": -0.18, "alignment": "staggered (type II), with the lower conduction edge in ZnSnF₆ and the higher valence edge in MoS₂"}, "standard_errors": {"valence_offset_eV": 0.2, "conduction_offset_eV": 0.2, "interface_dipole_eV": 0.2}, "definitions": {"valence_offset_eV": "The film's valence edge less the substrate's.", "conduction_offset_eV": "The film's conduction edge less the substrate's.", "work_of_separation_J_per_m2": "The energy to part the interface into two relaxed slabs, with the film still strained.", "shortest_distance_across_A": "The shortest distance between an atom of the substrate and one of the film.", "interface_dipole_eV": "How far joining raises the film's levels against the substrate's, from where a common vacuum level puts them.", "standard_errors": "Rough allowances for tied endings, a field in a slab, charge in r²SCAN's bands or a semimetal's gap on the k-mesh. They aren't statistical, and leave out the method's own error."}, "search": ["the learned potential PET-MAD, with D3's dispersion, relaxed 32 placings, and has a work of separation of 0.33 J/m² for this one", "ZnSnF₆ ends, before relaxing and in one cell of its face, in F, F₂ at 1.3 Å, ZnSn at 1.8 Å, F₂ at 2.4 Å (the cut goes through a plane of F₂, and leaves it partly filled, with F)", "MoS₂ ends, before relaxing and in one cell of its face, in S, Mo at 1.6 Å"], "other_endings": [], "bonding": "shortest distance across 2.92 Å (S–F, the film's atom first); contacts within 1.17 times their covalent radii and 0.7 Å of both atoms' shortest: none", "structure": {"cell_A": [[0.0, 5.485, 0.0], [-10.0, 0.0, 0.0], [0.0, 0.0, 56.0]], "symbols": "F F F Zn Sn F F F F F F Zn Sn F F F F F F Zn Sn F F F F F F Zn Sn F F F F F F Zn Sn F F F F F F Zn Sn F F F F F F Zn Sn F F F F F F Zn Sn F F F F F F Zn Sn F F F F F F Zn Sn F F F S Mo S S Mo S S Mo S S Mo S S Mo S S Mo S S Mo S S Mo S S Mo S S Mo S S Mo S S Mo S S Mo S S Mo S S Mo S S Mo S S Mo S S Mo S S Mo S S Mo S S Mo S S Mo S S Mo S S Mo S", "substrate_atoms": 80, "positions_from_the_learned_potential_A": [[-1.79, 4.76, 6.85], [-3.51, 2.9, 8.1], [-4.15, 0.16, 8.16], [-9.99, 1.8, 8.8], [-2.52, 4.57, 8.6], [-0.96, 3.46, 9.18], [-1.63, 0.79, 9.19], [-3.17, 4.37, 10.47], [-4.21, 1.62, 10.61], [-0.87, 5.19, 11.84], [-1.59, 2.42, 11.85], [-2.5, 4.13, 12.4], [-0.0, 1.39, 12.4], [-3.39, 0.37, 12.94], [-4.13, 3.08, 12.95], [-0.74, 1.16, 14.22], [-1.76, 3.89, 14.26], [-3.37, 1.98, 15.54], [-4.11, 4.69, 15.54], [-0.0, 0.93, 16.08], [-2.5, 3.67, 16.08], [-0.89, 2.65, 16.62], [-1.63, 5.36, 16.63], [-3.24, 3.44, 17.9], [-4.26, 0.69, 17.94], [-0.87, 4.26, 19.22], [-1.61, 1.48, 19.22], [-2.5, 3.2, 19.76], [-10.0, 0.46, 19.74], [-3.42, 4.9, 20.34], [-4.11, 2.12, 20.35], [-0.79, 0.24, 21.55], [-1.77, 2.95, 21.7], [-3.34, 1.04, 23.07], [-4.04, 3.85, 22.93], [-5.02, 0.01, 23.32], [-2.46, 2.78, 23.54], [-0.86, 1.7, 24.08], [-1.48, 4.45, 24.07], [-3.22, 2.75, 25.29], [-6.79, 4.76, 6.85], [-8.51, 2.9, 8.1], [-9.15, 0.16, 8.16], [-4.99, 1.8, 8.8], [-7.52, 4.57, 8.6], [-5.96, 3.46, 9.18], [-6.63, 0.79, 9.19], [-8.17, 4.37, 10.47], [-9.21, 1.62, 10.61], [-5.87, 5.19, 11.84], [-6.59, 2.42, 11.85], [-7.5, 4.13, 12.4], [-5.0, 1.39, 12.4], [-8.39, 0.37, 12.94], [-9.13, 3.08, 12.95], [-5.74, 1.16, 14.22], [-6.76, 3.89, 14.26], [-8.37, 1.98, 15.54], [-9.11, 4.69, 15.54], [-5.0, 0.93, 16.08], [-7.5, 3.67, 16.08], [-5.89, 2.65, 16.62], [-6.63, 5.36, 16.63], [-8.24, 3.44, 17.9], [-9.26, 0.69, 17.94], [-5.87, 4.26, 19.22], [-6.61, 1.48, 19.22], [-7.5, 3.2, 19.77], [-5.0, 0.46, 19.74], [-8.43, 4.9, 20.35], [-9.11, 2.13, 20.35], [-5.8, 0.25, 21.55], [-6.8, 3.0, 21.72], [-8.36, 1.06, 22.99], [-9.02, 3.87, 23.11], [-0.02, 0.07, 23.34], [-7.44, 2.74, 23.57], [-5.82, 1.65, 24.03], [-6.45, 4.39, 24.15], [-8.14, 2.45, 25.33], [-8.08, 3.96, 49.15], [-8.08, 0.31, 47.61], [-8.08, 3.96, 46.08], [-6.41, 3.09, 43.05], [-6.41, 4.94, 41.52], [-6.41, 3.09, 39.98], [-6.41, 4.92, 36.89], [-8.08, 4.02, 35.36], [-6.41, 4.92, 33.82], [-8.07, 4.03, 30.8], [-8.07, 0.39, 29.27], [-8.07, 4.04, 27.74], [-1.41, 3.96, 49.15], [-1.41, 0.31, 47.61], [-1.41, 3.96, 46.08], [-9.74, 3.09, 43.05], [-9.74, 4.94, 41.52], [-9.74, 3.09, 39.98], [-9.74, 4.92, 36.89], [-1.41, 4.02, 35.36], [-9.74, 4.92, 33.82], [-1.4, 4.02, 30.8], [-1.4, 0.38, 29.27], [-1.4, 4.02, 27.73], [-9.74, 1.21, 49.15], [-9.74, 3.06, 47.61], [-9.74, 1.21, 46.08], [-8.08, 0.35, 43.05], [-8.08, 2.19, 41.52], [-8.08, 0.35, 39.98], [-8.08, 2.18, 36.89], [-9.74, 1.28, 35.36], [-8.08, 2.18, 33.82], [-9.74, 1.29, 30.8], [-9.74, 3.12, 29.26], [-9.74, 1.28, 27.73], [-4.74, 3.96, 49.15], [-4.74, 0.31, 47.61], [-4.74, 3.96, 46.08], [-3.08, 3.09, 43.05], [-3.08, 4.94, 41.52], [-3.08, 3.09, 39.98], [-3.08, 4.92, 36.89], [-4.74, 4.02, 35.36], [-3.08, 4.92, 33.82], [-4.74, 4.02, 30.8], [-4.74, 0.38, 29.27], [-4.74, 4.03, 27.73], [-3.08, 1.21, 49.15], [-3.08, 3.06, 47.61], [-3.08, 1.21, 46.08], [-1.41, 0.35, 43.05], [-1.41, 2.19, 41.52], [-1.41, 0.35, 39.98], [-1.41, 2.18, 36.89], [-3.08, 1.28, 35.36], [-1.41, 2.18, 33.82], [-3.07, 1.28, 30.8], [-3.07, 3.12, 29.26], [-3.07, 1.27, 27.75], [-6.41, 1.21, 49.15], [-6.41, 3.06, 47.61], [-6.41, 1.21, 46.08], [-4.74, 0.35, 43.05], [-4.74, 2.19, 41.52], [-4.74, 0.35, 39.98], [-4.74, 2.18, 36.89], [-6.41, 1.28, 35.36], [-4.74, 2.18, 33.82], [-6.4, 1.29, 30.8], [-6.4, 3.13, 29.26], [-6.4, 1.28, 27.73]], "relaxed_positions_A": [[-1.79, 4.76, 6.85], [-3.51, 2.9, 8.1], [-4.15, 0.16, 8.16], [-9.99, 1.8, 8.8], [-2.52, 4.57, 8.6], [-0.96, 3.46, 9.18], [-1.63, 0.79, 9.19], [-3.17, 4.37, 10.47], [-4.21, 1.62, 10.61], [-0.87, 5.19, 11.84], [-1.59, 2.42, 11.85], [-2.5, 4.13, 12.4], [0.0, 1.39, 12.4], [-3.39, 0.37, 12.94], [-4.13, 3.08, 12.95], [-0.74, 1.16, 14.22], [-1.76, 3.89, 14.26], [-3.37, 1.98, 15.54], [-4.11, 4.69, 15.54], [0.0, 0.93, 16.08], [-2.5, 3.67, 16.08], [-0.89, 2.65, 16.62], [-1.63, 5.36, 16.63], [-3.24, 3.44, 17.9], [-4.26, 0.69, 17.94], [-0.87, 4.26, 19.22], [-1.61, 1.48, 19.22], [-2.49, 3.2, 19.8], [-10.0, 0.46, 19.74], [-3.41, 4.93, 20.29], [-4.13, 2.14, 20.31], [-0.78, 0.23, 21.53], [-1.78, 2.95, 21.67], [-3.35, 1.06, 23.0], [-4.02, 3.87, 22.87], [-5.0, 0.0, 23.33], [-2.47, 2.78, 23.53], [-0.86, 1.71, 24.02], [-1.48, 4.45, 24.01], [-3.29, 2.75, 25.24], [-6.79, 4.76, 6.85], [-8.51, 2.9, 8.1], [-9.15, 0.16, 8.16], [-4.99, 1.8, 8.8], [-7.52, 4.57, 8.6], [-5.96, 3.46, 9.18], [-6.63, 0.79, 9.19], [-8.17, 4.37, 10.47], [-9.21, 1.62, 10.61], [-5.87, 5.19, 11.84], [-6.59, 2.42, 11.85], [-7.5, 4.13, 12.4], [-5.0, 1.39, 12.4], [-8.39, 0.37, 12.94], [-9.13, 3.08, 12.95], [-5.74, 1.16, 14.22], [-6.76, 3.89, 14.26], [-8.37, 1.98, 15.54], [-9.11, 4.69, 15.54], [-5.0, 0.93, 16.08], [-7.5, 3.67, 16.08], [-5.89, 2.65, 16.62], [-6.63, 5.36, 16.63], [-8.24, 3.44, 17.9], [-9.26, 0.69, 17.94], [-5.87, 4.26, 19.22], [-6.61, 1.48, 19.22], [-7.49, 3.2, 19.8], [-5.0, 0.46, 19.74], [-8.41, 4.92, 20.3], [-9.13, 2.14, 20.3], [-5.78, 0.24, 21.53], [-6.8, 2.98, 21.7], [-8.36, 1.07, 22.89], [-9.0, 3.89, 23.05], [-0.0, 0.07, 23.35], [-7.45, 2.73, 23.56], [-5.82, 1.66, 23.97], [-6.44, 4.38, 24.09], [-8.2, 2.4, 25.27], [-8.07, 3.89, 49.18], [-8.07, 0.25, 47.64], [-8.07, 3.89, 46.11], [-6.4, 3.03, 43.08], [-6.4, 4.87, 41.55], [-6.4, 3.03, 40.01], [-6.4, 4.86, 36.92], [-8.07, 3.96, 35.39], [-6.4, 4.86, 33.85], [-8.07, 4.01, 30.79], [-8.07, 0.38, 29.26], [-8.07, 4.03, 27.73], [-1.4, 3.89, 49.18], [-1.4, 0.25, 47.64], [-1.4, 3.89, 46.11], [-9.74, 3.03, 43.08], [-9.74, 4.87, 41.55], [-9.74, 3.03, 40.01], [-9.74, 4.86, 36.92], [-1.4, 3.96, 35.39], [-9.74, 4.86, 33.85], [-1.41, 4.0, 30.78], [-1.41, 0.36, 29.26], [-1.41, 4.01, 27.72], [-9.74, 1.15, 49.18], [-9.74, 2.99, 47.64], [-9.74, 1.15, 46.11], [-8.07, 0.29, 43.08], [-8.07, 2.13, 41.55], [-8.07, 0.28, 40.01], [-8.07, 2.11, 36.92], [-9.74, 1.21, 35.39], [-8.07, 2.11, 33.85], [-9.74, 1.27, 30.79], [-9.74, 3.11, 29.25], [-9.75, 1.26, 27.73], [-4.74, 3.89, 49.18], [-4.74, 0.25, 47.64], [-4.74, 3.89, 46.11], [-3.07, 3.03, 43.08], [-3.07, 4.87, 41.55], [-3.07, 3.03, 40.01], [-3.07, 4.86, 36.92], [-4.74, 3.96, 35.39], [-3.07, 4.86, 33.85], [-4.74, 4.01, 30.79], [-4.74, 0.37, 29.26], [-4.74, 4.01, 27.72], [-3.07, 1.15, 49.18], [-3.07, 2.99, 47.64], [-3.07, 1.15, 46.11], [-1.4, 0.29, 43.08], [-1.4, 2.13, 41.55], [-1.4, 0.28, 40.01], [-1.4, 2.11, 36.92], [-3.07, 1.21, 35.39], [-1.4, 2.11, 33.85], [-3.08, 1.27, 30.79], [-3.08, 3.11, 29.25], [-3.07, 1.25, 27.74], [-6.4, 1.15, 49.18], [-6.4, 2.99, 47.64], [-6.4, 1.15, 46.11], [-4.74, 0.29, 43.08], [-4.74, 2.13, 41.55], [-4.74, 0.28, 40.01], [-4.74, 2.11, 36.92], [-6.4, 1.21, 35.39], [-4.74, 2.11, 33.85], [-6.41, 1.27, 30.79], [-6.41, 3.11, 29.25], [-6.4, 1.27, 27.72]], "largest_force_eV_per_A": 0.076}, "notes_on_the_results": {"warnings": ["ZnSnF₆'s bare levels, and so the dipole, are those of its partly filled plane, and may be far from a real surface's. So may the line-up, where the crystals hardly bond.", "In r²SCAN's narrower gaps the two crystals' bands overlap, so charge that passes between them may make the offsets too small."]}, "run_times": ["structure search with the learned potential PET-MAD and D3 (152 atoms): 324 s on 16 vCPUs (AMD EPYC).", "r²SCAN+rVV10 potentials and edges of a bulk crystal in our DFT code, 2 runs (3 to 8 atoms): 4 to 9 s each on 16 vCPUs (AMD EPYC).", "HSE06 band edges of a bulk crystal in our DFT code, 2 runs (3 to 8 atoms): 13 to 17 s each on 16 vCPUs (AMD EPYC).", "r²SCAN+rVV10 relaxation of a slab in our DFT code, 3 runs (72 to 152 atoms): 49 to 404 s each on 16 vCPUs (AMD EPYC, Intel Xeon).", "r²SCAN+rVV10 single point of a slab in our DFT code, 3 runs (72 to 152 atoms): 22 to 153 s each on 16 vCPUs (AMD EPYC, Intel Xeon)."]}